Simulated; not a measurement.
{"material": "amorphous As₂₉Si₁₈S₅₃", "family": "chalcogenide glasses", "design": {"Ge": 0, "As": 29, "Sb": 0, "Si": 18, "Ga": 0, "chalcogens": {"S": 100}}, "nominal_atomic_percent": {"As": 29, "Si": 18, "S": 53.0}, "method": "One small cell of this glass, which a learned potential quenched from the melt. r²SCAN-D3 in the DFT code relaxed the atoms without spin, in a cell whose volume the potential had set, and HSE06 was run on the result. A gap lies between a cell's highest filled and lowest empty levels at Γ. The gap without tail states leaves about four orbitals per hundred atoms out of each band. The formation energy is from the elements' crystals, with no correction. The quench is many orders of magnitude faster than any real melt's, and the glass has no hydrogen or pores, so a deposited film may be denser or lighter. This composition may crystallise or unmix when it is really melted. In tests r²SCAN-D3 lowered the potential's resting cells by 20 to 75 meV/atom, so the potential's structures are approximate.", "check_against_measurements": "None of these values has been checked against measurements.", "atoms_in_the_cell": {"As": 24, "S": 44, "Si": 15}, "shows_crystalline_order": false, "formation_energy_ev_per_atom": -0.36, "r2scan_gap_ev": 1.577, "r2scan_gap_without_tail_states_ev": 2.364, "hse06_gap_ev": 2.085, "hse06_gap_without_tail_states_ev": 2.932, "relaxation": {"converged": true, "steps": 7, "energy_change_ev": -0.779, "largest_force_left_ev_per_angstrom": 0.056}, "structure_from_the_learned_potential": {"cubic_cell_side_angstrom": 13.508, "positions_angstrom": {"As": [[10.976, 6.332, 12.574], [4.01, 6.58, 7.787], [10.286, 13.351, 4.05], [6.719, 4.153, 1.138], [7.154, 6.27, 5.632], [7.086, 1.834, 7.858], [4.712, 1.26, 8.326], [2.831, 10.574, 2.251], [10.744, 8.035, 4.165], [4.579, 1.339, 10.843], [4.789, 12.122, 2.795], [5.874, 7.248, 9.299], [6.866, 4.301, 8.233], [1.276, 11.536, 12.65], [4.687, 8.825, 6.92], [1.141, 0.466, 13.324], [4.798, 9.513, 9.341], [1.931, 0.589, 2.176], [7.044, 8.166, 7.283], [10.78, 11.446, 5.528], [8.019, 12.529, 3.42], [9.077, 10.535, 2.292], [11.297, 11.328, 3.116], [5.228, 4.912, 6.446]], "S": [[1.417, 5.534, 9.617], [0.145, 8.793, 6.101], [0.481, 3.317, 11.998], [4.037, 12.74, 4.855], [12.795, 12.251, 6.132], [7.764, 6.023, 1.877], [13.178, 6.922, 1.911], [8.767, 9.553, 10.682], [9.532, 1.466, 12.876], [12.527, 0.635, 0.603], [12.143, 7.362, 9.191], [3.216, 10.828, 0.038], [5.396, 12.637, 7.951], [4.621, 7.482, 2.013], [6.658, 1.529, 5.635], [7.328, 12.211, 12.772], [1.169, 12.013, 2.671], [10.823, 11.589, 12.612], [1.068, 2.115, 9.01], [2.379, 4.88, 0.851], [3.883, 3.529, 10.799], [8.798, 12.961, 10.045], [2.714, 8.885, 10.01], [8.516, 4.934, 6.866], [10.367, 5.813, 3.846], [8.93, 6.248, 11.582], [6.802, 8.707, 13.25], [8.669, 8.861, 3.728], [2.21, 11.225, 7.402], [12.864, 5.47, 6.702], [13.18, 10.51, 9.253], [6.667, 2.078, 11.368], [11.572, 3.867, 9.578], [10.31, 8.023, 6.396], [12.033, 0.503, 10.535], [5.17, 4.015, 2.817], [4.119, 0.428, 1.643], [7.348, 11.581, 5.375], [10.361, 8.246, 0.165], [2.415, 5.779, 3.969], [10.658, 4.688, 0.602], [13.094, 3.832, 2.89], [2.344, 12.24, 10.756], [5.633, 5.316, 13.0]], "Si": [[0.173, 10.644, 7.188], [8.952, 11.468, 11.57], [12.915, 5.396, 8.838], [12.226, 7.488, 7.066], [8.001, 0.476, 11.742], [5.88, 13.029, 5.897], [12.938, 2.412, 10.369], [8.689, 8.206, 12.369], [3.768, 5.54, 2.342], [11.75, 5.38, 2.292], [1.836, 3.569, 10.333], [6.23, 6.917, 0.738], [1.007, 5.335, 2.423], [11.224, 0.207, 12.512], [1.796, 10.713, 9.429]]}}, "structure_relaxed_by_dft": {"cubic_cell_side_angstrom": 13.508, "positions_angstrom": {"As": [[11.003, 6.421, 12.499], [4.101, 6.552, 7.85], [10.354, 13.398, 4.051], [6.719, 4.075, 1.256], [7.4, 6.517, 5.98], [7.141, 1.904, 7.913], [4.772, 1.349, 8.277], [2.857, 10.467, 2.415], [10.718, 8.113, 4.054], [4.547, 1.411, 10.77], [4.833, 12.032, 2.7], [5.833, 7.286, 9.483], [6.869, 4.314, 8.27], [1.18, 11.37, 12.733], [4.674, 8.786, 6.903], [1.139, 0.329, 13.293], [4.628, 9.462, 9.323], [1.944, 0.492, 2.121], [7.044, 8.371, 7.582], [10.748, 11.456, 5.448], [8.052, 12.583, 3.489], [9.02, 10.582, 2.267], [11.277, 11.324, 3.031], [5.423, 5.067, 6.424]], "S": [[1.303, 5.567, 9.638], [0.312, 8.662, 6.275], [0.568, 3.194, 11.926], [4.139, 12.77, 4.718], [12.817, 12.174, 6.07], [7.822, 5.948, 1.938], [13.211, 6.998, 1.783], [8.665, 9.613, 10.729], [9.536, 1.565, 12.761], [12.518, 0.657, 0.556], [11.976, 7.284, 9.173], [3.011, 10.391, 0.142], [5.336, 12.673, 7.884], [4.708, 7.483, 2.137], [6.688, 1.539, 5.685], [7.297, 12.317, 12.859], [1.313, 11.967, 2.905], [10.762, 11.664, 12.559], [1.049, 2.124, 8.873], [2.473, 5.039, 0.794], [3.924, 3.618, 10.464], [8.661, 12.992, 10.021], [2.516, 8.784, 9.949], [8.699, 5.069, 7.158], [10.548, 5.843, 3.842], [8.938, 6.308, 11.494], [6.76, 8.657, 13.286], [8.596, 8.796, 3.62], [2.15, 11.315, 7.512], [12.847, 5.39, 6.684], [13.019, 10.478, 9.245], [6.624, 2.164, 11.459], [11.541, 3.821, 9.617], [10.371, 8.044, 6.313], [12.122, 0.436, 10.515], [5.097, 3.958, 2.881], [4.068, 0.164, 1.393], [7.374, 11.544, 5.383], [10.339, 8.307, 0.142], [2.368, 5.828, 3.957], [10.765, 4.714, 0.476], [13.171, 3.865, 2.76], [2.219, 12.167, 10.863], [5.692, 5.253, 13.107]], "Si": [[0.159, 10.61, 7.208], [8.856, 11.539, 11.576], [12.835, 5.364, 8.828], [12.262, 7.416, 7.057], [7.939, 0.528, 11.747], [5.932, 13.035, 5.866], [12.967, 2.363, 10.303], [8.643, 8.211, 12.372], [3.8, 5.562, 2.393], [11.819, 5.426, 2.186], [1.808, 3.591, 10.22], [6.291, 6.878, 0.84], [1.052, 5.411, 2.328], [11.205, 0.254, 12.443], [1.636, 10.651, 9.485]]}}, "run_times": ["a learned potential's quench at 0.5 K/ps in LAMMPS, 4 melts to a run, 4 runs (400 atoms): 4,382 to 4,534 s each on 4 vCPUs (Intel Xeon).", "a learned potential's quench of 6 small cells in LAMMPS (83 atoms): 241 s on 4 vCPUs (AMD EPYC).", "r²SCAN-D3 relaxation, 6 runs (81 to 83 atoms): 46 to 438 s each on 16 vCPUs (AMD EPYC, Intel Xeon).", "r²SCAN-D3 single point, 6 runs (81 to 83 atoms): 8 to 34 s each on 16 vCPUs (AMD EPYC, Intel Xeon).", "HSE06 single point, 6 runs (81 to 83 atoms): 20 to 35 s each on 16 vCPUs (AMD EPYC)."]}